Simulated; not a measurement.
{"formula": "Pt3Zn10", "space_group": "Cm", "property": "Bader charges", "method": {"name": "r²SCAN, with Bader's analysis of the density", "program": "our DFT code", "known_error": "In our tests on over 100 crystals, our DFT code's and VASP's mean charges of an element differed by 0.01 e in the median, and by about 0.3 e at most, in perchlorates, where our DFT code's match a calculation with all the electrons."}, "notes": ["Sites are numbered by element in the order of the structure's list, and are given only where an element's atoms differ by 0.05 e or more.", "A Bader charge is not an oxidation state: in a salt it's usually smaller, and in an alloy it also counts how the atoms share the space.", "Our own script averages the atoms' charges, and gives any maximum of the density on a bond between two like atoms of a non-metal or metalloid to those atoms.", "Electrons between the atoms, as in an electride, count as an atom's unless the density has a maximum there.", "The values leave out spin–orbit coupling."], "values": {"mean_charges_e": {"Pt": -1.09, "Zn": 0.33}, "charges_of_unlike_sites_e": {"Pt1": -1.04, "Pt2": -1.24, "Pt3": -1.13, "Pt4": -1.01, "Zn1": 0.16, "Zn2": 0.33, "Zn3": 0.37, "Zn4": 0.37, "Zn5": 0.27, "Zn6": 0.13, "Zn7": 0.37, "Zn8": 0.33, "Zn9": 0.37, "Zn10": 0.29, "Zn11": 0.36, "Zn12": 0.4, "Zn13": 0.34}, "mean_basin_volumes_Å3": {"Pt": 20.0, "Zn": 12.6}}, "structure": {"cell": {"a": 9.048, "b": 12.83, "c": 7.797, "beta": 124.63}, "sites": [["Pt", "2a", 0, 0, 0], ["Pt", "2a", 0.3705, 0, 0.6811], ["Pt", "4b", 0.0561, 0.3283, 0.3686], ["Pt", "4b", 0.1888, 0.1844, 0.9767], ["Zn", "2a", 0.012, 0, 0.359], ["Zn", "2a", 0.1211, 0, 0.7588], ["Zn", "2a", 0.3635, 0, 0.1536], ["Zn", "2a", 0.6142, 0, 0.593], ["Zn", "2a", 0.7142, 0, 0.9873], ["Zn", "2a", 0.72, 0, 0.336], ["Zn", "4b", 0.0359, 0.3234, 0.6987], ["Zn", "4b", 0.1793, 0.1717, 0.619], ["Zn", "4b", 0.2534, 0.1113, 0.3394], ["Zn", "4b", 0.314, 0.31, 0.3095], ["Zn", "4b", 0.369, 0.3659, 0.6874], ["Zn", "4b", 0.4325, 0.318, 0.0663], ["Zn", "4b", 0.4865, 0.1312, 0.992]], "relaxed_in": "r²SCAN", "starting_structure": "a guess, made by putting other elements into another crystal's structure, and relaxing or resizing it with learned potentials"}, "ground_state": {"method": "r²SCAN", "program": "our DFT code", "energy_above_hull_meV_per_atom": 8, "magnetic_order": "none"}, "run_times": {"this_property": ["Our DFT code, r²SCAN single point with Bader charges (26 atoms, 256 k-points): 2.1 min on 16 vCPUs (Intel Xeon)."]}}